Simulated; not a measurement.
{"property": "local vibrational modes of a defect", "host": "wurtzite GaN", "formula": "GaN", "defect": "Mg on a site of Ga paired with an interstitial H", "symbol": "Mg_Ga–H_i", "charge": "0", "space_group_of_the_host": "P6_3mc", "series": ["Local modes of an interstitial H paired with another defect, in wurtzite GaN", "Local modes of Mg_Ga–H_i in wurtzite GaN, by charge", "Local modes of Mg_Ga–H_i(0) across hosts"], "method": "Every value is calculated by DFT, and not measured, in the plane-wave PAW program VASP 6.6.1, and is in the meta-GGA r²SCAN unless it's under another method's name. The cell has 72 sites, on the lattice of r²SCAN in our DFT code, with one mean-value k-point, a cutoff of 500 eV and the PAW files Ga_d_GW, H_GW, Mg and N_GW_new. Each run began with a rough one in PBEsol. The form and spin that it starts from were the lowest at this charge in HSE06, in a search of many sites, shapes and spins in our DFT code, on an earlier build, in which this charge is stable for some Fermi levels. That leaves out states whose carrier spreads into the host's bands. Such a search misses a lower form in about 4% of cases. r²SCAN relaxed that start, and moved the light atom (H#1) by ±0.02 Å along three axes. The other force constants began as the perfect supercell's in r²SCAN, with guessed springs for new bonds. Those that a local mode needs were then calculated, by further moves along it, until at least 95% of it lay along calculated moves. That analysis is by our own code. To compare methods, the screened hybrid HSE06 and the GGAs PBEsol and RPBE were each set to relax the defect in that cell, and to move it there along the highest of those modes, up to three (only the highest of a degenerate set), allowing for a small change in their shape. All keep that one lattice. Each method's own would change its values. A stretch's anharmonic levels solve Schrödinger's equation on r²SCAN's curve along that mode alone. That leaves out its coupling to bends, rotation and the neighbours' own motion, which matters most for H between two atoms or in a strong hydrogen bond. There is no dispersion term, spin–orbit coupling, temperature or zero-point expansion of the lattice.", "lab_check": "For modes of H, r²SCAN passed a check against 43 measured lines, mostly stretches, in Si, Ge, III–V and II–VI compounds and oxides. Taking the anharmonic fundamental where one is given, it was 3.3% off on average and 12% at worst, and its changes between defects in one host were 15% off, with the right sign in all 61 that were over 3%. Ten of those stretches have only a harmonic value, which was 5% too high on average. With the same anharmonic shifts, HSE06 was about 4% off (mostly too high), PBEsol 6% (mostly too low) and RPBE 3%. Over both H and heavier atoms, 45 isotope shifts were 4.6% off. Most of the measured lines were read in abstracts, reviews and tables, and no mode in a gap of the host's bands was among them.", "known_error": "In 95 defects in oxides, nitrides and other crystals with wide gaps, a cell of about twice this size changed local modes by 0.5% on average and 2.6% at most, but for one that relaxed otherwise. A 2×2×2 k-mesh changed those of about 120 defects by 0.2% on average and 3% at most. Harder PAW files at 950 eV changed 115 defects' modes by 0.5% on average and 7% at most. Moving every atom changed three defects' by at most 0.2%. A mode near a band's edge can count as local in one cell and not in another, and one can be missed if it's weakly localised, above all in a gap, or if it lies mostly on a displaced neighbour. Under 1,000 cm⁻¹ HSE06's values, which come from its forces, are now and then rough. ", "definitions": "A local mode here lies outside the perfect crystal's phonon bands (over 1% above their top, or in a gap and 2.5% clear of them), and has at least 30% of its kinetic energy on the light atoms and their neighbours. The defect's other atoms may have modes of their own, which are given apart, and only where they were calculated and lie over 2% above the bands. The point group is that of the atoms within about 3 Å of the defect, to 0.05 Å. Modes that it makes degenerate are given as one, at their mean, since the cell's shape and its k-points can split them, and can lower the point group too. Wavenumbers are harmonic unless they're called anharmonic, and are for each element's commonest isotope. Whether a mode shows in infrared absorption or Raman scattering isn't calculated. A light atom's force constants and own wavenumbers are with every other atom held, along its three principal axes, and aren't lines of a spectrum. Its quartiles are those of the wavenumbers among which its kinetic energy along that axis is shared once all atoms move. Inside the host's bands these are rough, since they rest mostly on the perfect crystal's force constants, and are no sharp lines. A small v is a vacancy.", "structure_in_r²SCAN": {"shape": "One H lies between the sites, with 1 N at 1.03 Å. One Mg lies on a 4-fold site of Ga, with 4 N at 2.02 to 2.15 Å. Those two atoms are 3.17 Å apart.", "point_group": "Cs", "atoms_Å": {"H#1": "0.000 0.000 0.000", "N#2": "0.841 0.487 0.328", "Mg#3": "2.608 1.496 1.014", "N#4": "-2.129 0.613 0.423"}, "largest_force_left_eV/Å": 0.003}, "electrons_in_r²SCAN": {"net_spin_μB": 0, "least_gap_within_one_spin_at_the_k_point_eV": 3.59, "energies_of_other_net_spins_above_it_unrelaxed_eV": {"2 μB": 3.55}}, "top_of_the_host's_phonon_bands_in_r²SCAN": "742 cm⁻¹, from the force constants of a perfect cell of 156 sites. Those lack the long-range field of the longest longitudinal optical waves, which may lie higher, or in a gap. Without that field a gap among the optical bands can also close, and a mode in it then isn't listed.", "local_modes": [{"r²SCAN_wavenumber_cm⁻¹": 3315, "degeneracy": 1, "lies": "347% above the host's phonon bands", "motion": "It mainly stretches N#2–H#1.", "shares_of_its_kinetic_energy": {"H#1": 0.94, "N#2": 0.07}, "moves_for_a_longest_of_1": {"H#1": "-0.82 -0.47 -0.33", "N#2": "0.06 0.03 0.02"}, "changes_of_bonds_with_those_moves": {"H#1–N#2": 1.07}, "direction_of_H#1's_move": "71° from the c axis", "isotopes_in_r²SCAN": [{"change": "D in place of H at H#1", "wavenumber_cm⁻¹": 2420, "shift_cm⁻¹": -894.1, "ratio_of_H's_to_D's": 1.369}, {"change": "¹⁵N in place of ¹⁴N at N#2", "wavenumber_cm⁻¹": 3307, "shift_cm⁻¹": -7.1}], "anharmonic_in_r²SCAN": {"fundamental_cm⁻¹": 3154, "change_from_the_harmonic_%": -4.8, "first_overtone_cm⁻¹": 6143, "fundamental_with_D_cm⁻¹": 2335, "ratio_of_H's_to_D's": 1.351, "change_in_N#2–H#1_in_Å_and_energy_in_eV": ["-0.265 2.577", "-0.132 0.453", "0.000 0.000", "0.132 0.251", "0.265 0.770", "0.397 1.346", "0.530 1.883"]}, "by_method_cm⁻¹": {"r²SCAN": 3315, "HSE06": 3344, "PBEsol": 3152, "RPBE": 3234}, "methods'_range_as_%_of_their_mean": 5.9}, {"r²SCAN_wavenumber_cm⁻¹": 1019, "degeneracy": 1, "lies": "37% above the host's phonon bands", "motion": "H#1 moves across its bond to N#2: a bend, or wag.", "shares_of_its_kinetic_energy": {"H#1": 0.97}, "moves_for_a_longest_of_1": {"H#1": "-0.26 -0.20 0.94"}, "direction_of_H#1's_move": "19° from the c axis", "isotopes_in_r²SCAN": [{"change": "D in place of H at H#1", "no_value": "It then mixes with other modes, or no longer counts as local."}], "by_method_cm⁻¹": {"r²SCAN": 1019, "HSE06": 1025, "PBEsol": 988, "RPBE": 1005}, "methods'_range_as_%_of_their_mean": 3.7}, {"r²SCAN_wavenumber_cm⁻¹": 995, "degeneracy": 1, "lies": "34% above the host's phonon bands", "motion": "H#1 moves across its bond to N#2: a bend, or wag.", "shares_of_its_kinetic_energy": {"H#1": 0.96}, "moves_for_a_longest_of_1": {"H#1": "0.51 -0.86 -0.04"}, "direction_of_H#1's_move": "88° from the c axis", "isotopes_in_r²SCAN": [{"change": "D in place of H at H#1", "no_value": "It then mixes with other modes, or no longer counts as local."}], "by_method_cm⁻¹": {"r²SCAN": 995, "HSE06": 1001, "PBEsol": 961, "RPBE": 980}, "methods'_range_as_%_of_their_mean": 4.1}, {"r²SCAN_wavenumber_cm⁻¹": 428, "degeneracy": 1, "lies": "in the gap between the host's phonon bands, from 342 to 538 cm⁻¹", "motion": "It's mostly a motion of other atoms, with under a tenth of its kinetic energy on H#1.", "shares_of_its_kinetic_energy": {"N#2": 0.73, "Mg#3": 0.12, "H#1": 0.05}, "moves_for_a_longest_of_1": {"H#1": "0.81 0.47 0.30", "N#2": "0.81 0.47 0.36", "Mg#3": "-0.25 -0.15 -0.11", "N#4": "0.12 -0.04 -0.03"}, "isotopes_in_r²SCAN": [{"change": "D in place of H at H#1", "wavenumber_cm⁻¹": 418, "shift_cm⁻¹": -10.4, "ratio_of_H's_to_D's": 1.025}, {"change": "¹⁵N in place of ¹⁴N at N#2", "wavenumber_cm⁻¹": 418, "shift_cm⁻¹": -10.4}]}], "light_atoms_in_r²SCAN": [{"atom": "H#1", "neighbours_Å": {"N#2": 1.026}, "nearest_N_O_or_F_that_it_faces": "N#4, at 2.26 Å from it and 2.97 Å from N#2, with an angle of 126° at the H", "principal_axes": [{"axis": "-0.82 -0.47 -0.33", "force_constant_eV/Å²": 38.1, "own_wavenumber_cm⁻¹": 3207, "quartiles_cm⁻¹": [3310, 3310, 3310]}, {"axis": "-0.27 -0.20 0.94", "force_constant_eV/Å²": 3.76, "own_wavenumber_cm⁻¹": 1008, "quartiles_cm⁻¹": [1020, 1020, 1020]}, {"axis": "-0.51 0.86 0.03", "force_constant_eV/Å²": 3.56, "own_wavenumber_cm⁻¹": 980, "quartiles_cm⁻¹": [1000, 1000, 1000]}], "harmonic_zero_point_energy_saved_by_D_meV": 92}], "bonds_by_method_Å": {"H#1–N#2": {"r²SCAN": 1.026, "HSE06": 1.026, "PBEsol": 1.043, "RPBE": 1.033}, "H#1···N#4": {"r²SCAN": 2.255, "HSE06": 2.249, "PBEsol": 2.229, "RPBE": 2.245}}, "host_crystal": {"primitive_cell_Å": ["3.1839 0.0000 0.0000", "-1.5920 2.7574 0.0000", "0.0000 0.0000 5.1846"], "supercell_matrices": {"72 sites": [[-2, 1, 1], [2, -1, 1], [3, 3, 1]]}}, "run_times": ["r²SCAN relaxation, force constants and local modes, in VASP, in the small cell (73 atoms): 3,621 s on 16 vCPUs (AMD EPYC).", "HSE06 relaxation and displacements, in VASP, in the small cell (73 atoms): 2,567 s on 32 vCPUs (AMD EPYC).", "PBEsol relaxation and displacements, in VASP, in the small cell (73 atoms): 485 s on 16 vCPUs (AMD EPYC).", "RPBE relaxation and displacements, in VASP, in the small cell (73 atoms): 444 s on 16 vCPUs (Intel Xeon).", "r²SCAN single point at another spin, in VASP, in the small cell (73 atoms): 130 s on 16 vCPUs (AMD EPYC)."]}